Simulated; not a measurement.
{"formula": "Sr3In2O5F2", "space_group": "I4/mmm", "property": "phonon spectrum", "method": {"name": "harmonic phonons by finite displacements in r²SCAN", "program": "Our DFT code for the forces and phonopy 4.13 for the interpolation, with our own scripts for the force constants and sums", "known_error": "In our tests of r²SCAN, 11 of 136 crystals with a measured structure had an imaginary mode, and in 7 crystals whose lowest mode was at 20i to 73i cm⁻¹, VASP's lay within 9 cm⁻¹ of it."}, "notes": ["The force constants are from frozen waves at 4 distinct wavevectors, on a superlattice that is at least 8 Å across.", "The LO–TO splitting is from Born charges and ε∞ found by perturbation theory in our DFT code with r²SCAN.", "The optical frequencies at Γ are without the shift of the longitudinal modes.", "The zone's boundary is listed only where a wave doubles the cell.", "The dispersion's lines are in the reciprocal axes of the conventional cell, and run from Γ up to the wave that doubles the primitive cell. A point with * is interpolated, which is least sure for the lowest branches, and can make a real mode imaginary. At ζ = 0 the longitudinal modes have their shift for that direction. On a superlattice under 10 Å across, a low mode with * can be off by half or more, as one was in our test of HfVGe.", "A negative frequency is an imaginary one.", "Wavevectors q are in the reciprocal axes of the conventional cell.", "The remaining notes are on the crystal's structure and ground state.", "The gap of an oxide of Zn, Cd, In or tetravalent Sn in r²SCAN is often half the real one."], "caution": "Some of these results are doubtful; see the notes after them.", "structure": {"cell": {"a": 4.146, "c": 21.569}, "sites": [["Sr", "2a", 0, 0, 0], ["Sr", "4e", 0, 0, 0.1762], ["In", "4e", 0, 0, 0.4036], ["O", "2b", 0, 0, 0.5], ["O", "8g", 0, 0.5, 0.1089], ["F", "4e", 0, 0, 0.2893]], "relaxed_in": "r²SCAN", "starting_structure": "a guess, made by putting other elements into a known structure and scaling its cell"}, "values": {"has_imaginary_modes": true, "most_imaginary_frequency_cm-1": -142, "most_imaginary_at": "q = (1/2, 1/2, 0)", "highest_frequency_cm-1": 745, "optical_frequencies_at_gamma_cm-1": [-80, -80, 31, 31, 38, 38, 84, 102, 102, 115, 115, 141, 153, 164, 164, 170, 170, 177, 187, 200, 266, 270, 270, 270, 270, 301, 364, 401, 644, 644, 644, 644, 710], "highest_longitudinal_frequency_at_gamma_cm-1": 732, "frequencies_at_zone_boundary_cm-1": {"q = (1/2, 1/2, 0)": [-142, -132, -91, -83, -71, -37, 8, 101, 112, 112, 115, 130, 145, 145, 152, 156, 185, 188, 203, 218, 220, 276, 276, 281, 281, 281, 282, 290, 290, 414, 418, 472, 473, 631, 729, 744], "q = (1/2, 0, 1/2)": [-104, -60, -24, 62, 67, 68, 78, 86, 97, 101, 105, 117, 121, 136, 151, 158, 160, 191, 197, 212, 243, 248, 256, 283, 288, 288, 288, 298, 325, 374, 384, 606, 644, 645, 680, 721], "q = (0, 0, 1)": [-80, -80, 23, 23, 26, 26, 51, 51, 72, 79, 79, 92, 124, 131, 131, 156, 156, 174, 174, 176, 181, 188, 194, 269, 269, 270, 270, 301, 366, 395, 423, 644, 644, 644, 644, 732]}, "dispersion_cm-1": {"(ζ, 0, 0)": {"ζ = 0": [-80, -50, 0, 0, 0, 31, 38, 38, 84, 102, 102, 110, 115, 123, 141, 153, 164, 164, 170, 170, 177, 187, 200, 266, 270, 270, 270, 301, 364, 384, 401, 643, 644, 644, 706, 710], "ζ = 1/2*": [-104, -60, -24, 62, 63, 67, 86, 87, 98, 100, 103, 117, 120, 130, 151, 159, 173, 176, 203, 211, 243, 248, 256, 282, 288, 288, 289, 298, 325, 374, 384, 606, 644, 645, 680, 721], "ζ = 1": [-80, -80, 23, 23, 26, 26, 51, 51, 72, 79, 79, 92, 124, 131, 131, 156, 156, 174, 174, 176, 181, 188, 194, 269, 269, 270, 270, 301, 366, 395, 423, 644, 644, 644, 644, 732]}, "(ζ, ζ, 0)": {"ζ = 0": [-80, -50, 0, 0, 0, 31, 38, 38, 84, 102, 102, 110, 115, 123, 141, 153, 164, 164, 170, 170, 177, 187, 200, 266, 270, 270, 270, 301, 364, 384, 401, 643, 644, 644, 706, 710], "ζ = 1/4*": [-103, -72, -50, -31, -25, 35, 57, 81, 91, 100, 106, 119, 129, 140, 155, 187, 190, 198, 206, 210, 217, 221, 238, 246, 248, 253, 290, 302, 342, 387, 404, 578, 579, 636, 725, 739], "ζ = 1/2": [-142, -132, -91, -83, -71, -37, 8, 101, 112, 112, 115, 130, 145, 145, 152, 156, 185, 188, 203, 218, 220, 276, 276, 281, 281, 281, 282, 290, 290, 414, 418, 472, 473, 631, 729, 744]}, "(0, 0, ζ)": {"ζ = 0": [-80, -80, 0, 0, 0, 31, 31, 38, 38, 102, 102, 115, 115, 124, 144, 153, 164, 164, 170, 170, 177, 187, 200, 270, 270, 270, 270, 301, 363, 401, 420, 643, 643, 644, 644, 732], "ζ = 1/2*": [-80, -80, 16, 16, 29, 29, 41, 43, 43, 90, 90, 118, 124, 125, 125, 160, 160, 171, 173, 173, 177, 187, 198, 269, 269, 270, 270, 301, 364, 398, 422, 643, 643, 644, 644, 732], "ζ = 1": [-80, -80, 23, 23, 26, 26, 51, 51, 72, 79, 79, 92, 124, 131, 131, 156, 156, 174, 174, 176, 181, 188, 194, 269, 269, 270, 270, 301, 366, 395, 423, 644, 644, 644, 644, 732]}}, "density_of_states": {"bin_width_cm-1": 40, "percent_of_modes": [2, 7, 11, 10, 10, 9, 10, 7, 2, 4, 2, 0, 1, 1, 1, 4, 2, 2, 4], "percent_imaginary": 11.2}, "mean_frequency_cm-1": null, "zero_point_energy_meV_per_atom": null, "vibrational_entropy_J_per_K_mol_atoms": null, "isochoric_heat_capacity_J_per_K_mol_atoms": null}, "ground_state": {"method": "r²SCAN", "program": "our DFT code", "energy_above_hull_meV_per_atom": 108, "magnetic_order": "none"}, "notes_on_the_results": {"notes": ["There are imaginary modes at 4 of the 4 wavevectors that were calculated. The lowest calculated mode is 142i cm⁻¹ at q = (1/2, 1/2, 0). It has 63% of its kinetic energy on O and 26% on F. O moves furthest. So the crystal would distort at 0 K, unless zero-point motion prevents it. Heat can make such a structure stable, which harmonic phonons can't show.", "The sums over the modes don't count as values, since they need every mode to be real. With every imaginary mode, which is 11.2% of all, taken as a real one of the same size, the sums over the zone give a mean frequency of 242 cm⁻¹, a zero-point energy of 45.1 meV per atom, and at 298 K an entropy of 30.9 and a heat capacity of 21.5 J/(K·mol of atoms). The lowest gap in the spectrum runs from 423 to 472 cm⁻¹."]}, "run_times": {"this_property": ["Our DFT code, r²SCAN single point (12 atoms, 200 k-points): 15 s on 4 vCPUs (AMD EPYC).", "Our DFT code, r²SCAN single point, 37 runs: from 9 s (12 atoms, 200 k-points) to 26 s (24 atoms, 100 k-points) on 16 vCPUs (AMD EPYC), summing to 11 min.", "Our DFT code, r²SCAN DFPT permittivity and Born charges with their ground state (12 atoms, 64 k-points, further k-points of its own for the field's response): 11 s on 16 vCPUs (AMD EPYC).", "phonopy, phonon spectrum and thermal properties from given force constants (12 atoms): 3 s on 4 vCPUs (AMD EPYC).", "phonopy, phonon density of states from given force constants (12 atoms): 2 s on 4 vCPUs (AMD EPYC).", "phonopy, phonon dispersion from given force constants (12 atoms): 1 s on 4 vCPUs (AMD EPYC).", "Together these used 3.0 vCPU-hours."]}}